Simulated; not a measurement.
{"property": "segregation of a dopant, solute or vacancy to a planar fault", "host": "Ge", "host_structure": "hexagonal-diamond", "fault": "I3 (T2) stacking fault on (0 0 0 1)", "guest": "P on a site of Ge, at a charge of +1", "series": ["Guests on sites of Ge at the I3 (T2) stacking fault on (0 0 0 1) in hexagonal-diamond Ge"], "definition": "A segregation energy is that of the cell with the guest at a site, less that with it at the reference, 11.9 Å from the fault's middle. A negative one means that the fault binds the guest. The cell has a uniform background of opposite charge, and no free carriers. The record is for this charge alone, which needn't be the stable one.", "method": "r²SCAN in VASP 6.6.1, with plane waves and PAW, in a fixed periodic cell of 192 sites, in which the faults lie 26 Å apart and the guest 13.9 Å from its images. The learned potential PET-MAD, which knows no charge, relaxed 24 starts, with the guest or its neighbours pushed off each site. r²SCAN relaxed every atom, from each ideal site, shaken and without symmetry. It took the PAW files Ge and P, and our own optimiser moved the atoms. Any Bader charges are critic2's, on VASP's grid, and any moments are within the PAW spheres. The plane waves had a cutoff of 350 eV, with Gaussian smearing of 0.01 eV, and energies are taken to zero width. The k-mesh was 2×2×1, shifted off Γ. Each final structure was run with and without spin, unless it had closed shells and a gap of over 0.4 eV, and the lower state kept. HSE06 and PBEsol repeated the main sites as single points on r²SCAN's structures, at 350 and 350 eV. The structures were scaled by 1.004 for PBEsol, which brings the pure host to that functional's own volume. HSE06 began from r²SCAN's spin, at the one k-point (¼, ¼, ¼) and with a coarser grid for the orbitals, and its energies add r²SCAN's change from those to its own mesh and grid. There is no spin–orbit coupling, and no vibration or temperature. Neighbours are listed out to 2.99 Å, or to 1.22 times the nearest one's distance if that is more. The clean fault's and the perfect crystal's values are from smaller cells, with their own meshes and cutoffs. VASP's warning BRMIX is harmless where it comes from starting a charged cell with neutral atoms' densities.", "known_errors": "No segregation energy has been checked against a measurement. Wider or longer cells moved ten guests' energies by 0.003 eV (3%) on average, and at most by 0.019. A search with about three times the starts, and harder shakes, changed one of 32 cases drawn at random by over 0.01 eV: an interstitial H, by 0.08. None of those guests had a lone pair. Any checks and tests that are quoted were made in another program, our DFT code, on like cells. On 33 cases in semiconductors, the two programs' segregation energies differed on average by 0.005 eV (2%) in r²SCAN and 0.004 (2%) in HSE06, and at most by 0.04 of 1.5 eV.", "segregation_energy_on_the_site_nearest_the_fault's_middle_eV": {"r2SCAN": 0.004, "HSE06": 0.002, "PBEsol": 0.005}, "agreement": "Every method is within 0.01 of zero.", "lowest_site_near_the_fault": {"height_ang": -2.07, "segregation_energy_eV": {"r2SCAN": 0.003, "HSE06": 0.001, "PBEsol": 0.006}}, "sites": [{"height_ang": -1.24, "segregation_energy_eV": {"r2SCAN": 0.004, "HSE06": 0.002, "PBEsol": 0.005}, "r2SCAN": {"without_the_guest": {"stacking": "hexagonal", "neighbours_ang": "3 Ge at 2.453, 1 Ge at 2.477"}, "neighbours_ang": "3 Ge at 2.423, 1 Ge at 2.454", "move_off_the_site_ang": 0.01, "bader_charge_e": -0.6, "gap_on_a_mesh_that_misses_the_band_edges_eV": 0.62}}, {"height_ang": -2.07, "segregation_energy_eV": {"r2SCAN": 0.003, "HSE06": 0.001, "PBEsol": 0.006}, "r2SCAN": {"without_the_guest": {"stacking": "cubic", "neighbours_ang": "4 Ge at 2.453"}, "neighbours_ang": "4 Ge at 2.422", "move_off_the_site_ang": 0.0, "bader_charge_e": -0.6, "gap_on_a_mesh_that_misses_the_band_edges_eV": 0.62}}, {"height_ang": -4.52, "segregation_energy_eV": {"r2SCAN": 0.003}, "r2SCAN": {"without_the_guest": {"stacking": "cubic", "neighbours_ang": "4 Ge at 2.453"}, "neighbours_ang": "4 Ge at 2.422", "move_off_the_site_ang": 0.0, "bader_charge_e": -0.6, "gap_on_a_mesh_that_misses_the_band_edges_eV": 0.65}}, {"height_ang": -5.35, "segregation_energy_eV": {"r2SCAN": 0.01}, "r2SCAN": {"without_the_guest": {"stacking": "hexagonal", "neighbours_ang": "3 Ge at 2.453, 1 Ge at 2.474"}, "neighbours_ang": "3 Ge at 2.423, 1 Ge at 2.450", "move_off_the_site_ang": 0.0, "bader_charge_e": -0.6, "gap_on_a_mesh_that_misses_the_band_edges_eV": 0.65}}, {"height_ang": -11.12, "segregation_energy_eV": {"r2SCAN": 0.001}, "r2SCAN": {"without_the_guest": {"stacking": "hexagonal", "neighbours_ang": "3 Ge at 2.454, 1 Ge at 2.472"}, "neighbours_ang": "3 Ge at 2.422, 1 Ge at 2.446", "move_off_the_site_ang": 0.0, "bader_charge_e": -0.6, "gap_on_a_mesh_that_misses_the_band_edges_eV": 0.68}}, {"height_ang": 11.95, "role": "the reference", "stands_at_eV": 0.0, "r2SCAN": {"without_the_guest": {"stacking": "hexagonal", "neighbours_ang": "3 Ge at 2.454, 1 Ge at 2.472"}, "neighbours_ang": "3 Ge at 2.422, 1 Ge at 2.447", "move_off_the_site_ang": 0.0, "bader_charge_e": -0.6, "gap_on_a_mesh_that_misses_the_band_edges_eV": 0.68}}], "clean_fault_r2SCAN": {"energy_mJ_per_m2": -93.2, "expansion_along_the_normal_ang": -0.052, "volume_for_each_site_ang3": 22.84}, "perfect_crystal_r2SCAN": {"space_group": "P6_3/mmc (194)", "unstrained_cell_to_which_the_indices_refer": {"a_ang": 4.0, "b_ang": 4.0, "c_ang": 6.608, "alpha": 90.0, "beta": 90.0, "gamma": 120.0}, "bulk_modulus_at_fixed_shape_and_sites_GPa": 74, "unstrained_gap_on_its_own_denser_mesh_eV": 0.1}, "structures_r2SCAN": {"about": "The atoms are those nearest the guest, in Å from it, with z along the fault's normal.", "cell_ang": [[11.999, -6.927, 0.0], [0.0, 13.855, 0.0], [0.0, 0.0, 26.379]], "at_a_height_of_-1.24_ang": ["P 0.000 0.000 0.000", "Ge -1.976 -1.141 -0.814", "Ge 0.000 2.283 -0.813", "Ge 1.978 -1.141 -0.813", "Ge 0.001 0.000 2.454", "Ge 2.013 3.443 0.022", "Ge -1.975 -3.465 0.022", "Ge -3.988 0.022 0.022", "Ge 3.988 0.022 0.022", "Ge 1.975 -3.466 0.022", "Ge -2.014 3.443 0.022", "Ge -0.001 2.283 -3.280", "Ge 1.977 -1.143 -3.280", "Ge -1.979 -1.142 -3.280", "Ge -2.010 -1.161 3.288", "Ge 0.001 2.323 3.289", "Ge 2.012 -1.161 3.289"], "at_the_reference": ["P 0.000 0.000 0.000", "Ge 1.973 1.139 -0.819", "Ge 0.000 -2.280 -0.819", "Ge -1.975 1.139 -0.820", "Ge 0.000 0.000 2.447", "Ge 1.973 3.465 0.018", "Ge 3.987 -0.024 0.019", "Ge -2.014 -3.442 0.018", "Ge 2.015 -3.442 0.018", "Ge -3.987 -0.024 0.018", "Ge -1.974 3.465 0.018", "Ge 2.011 1.161 3.282", "Ge 1.982 1.144 -3.304", "Ge -0.001 -2.290 -3.305", "Ge -2.013 1.161 3.282", "Ge -1.984 1.144 -3.305", "Ge -0.001 -2.324 3.282", "Ge 0.000 0.000 -4.162"]}, "run_times": ["r²SCAN relaxation of the perfect crystal, in VASP (4 atoms): 275 s on 16 vCPUs (AMD EPYC).", "r²SCAN relaxation of a fault, with single points of it and of the perfect crystal, in VASP (16 atoms): 257 s on 32 vCPUs (AMD EPYC).", "a search of a guest's sites and forms on the learned potential PET-MAD (192 atoms): 98 s on 16 vCPUs (AMD EPYC).", "r²SCAN runs of the wide cell without a guest, in VASP, 2 runs (192 atoms): 461 to 2,757 s each on 32 vCPUs (AMD EPYC, Intel Xeon).", "r²SCAN relaxation and single point of a guest at one site, in VASP, 6 runs (192 atoms): 1,010 to 1,682 s each on 32 vCPUs (AMD EPYC, Intel Xeon).", "HSE06 single points on r²SCAN's structures, in VASP, 3 runs (192 atoms): 2,280 to 3,077 s each on 32 vCPUs (AMD EPYC).", "PBEsol search for the perfect crystal's volume, in VASP (4 atoms): 21 s on 16 vCPUs (AMD EPYC).", "PBEsol single points on r²SCAN's structures, in VASP, 3 runs (192 atoms): 739 to 1,188 s each on 32 vCPUs (AMD EPYC, Intel Xeon)."]}